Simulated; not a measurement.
{"material": "I4₁/a ZrGeO₄(001) on Pa-3 SrN₂O₆(100)", "family": "junctions of semiconductors and insulators", "design": {"substrate": "SrN2O6", "film": "ZrGeO4", "fit": 1}, "method": "One abrupt interface between two stoichiometric slabs in vacuum, at 0 K, with the film strained to the substrate. Indices are on the axes of each space group's standard setting. Each crystal was relaxed beforehand in r²SCAN+rVV10 in VASP. The learned potential PET-MAD ranked its faces and endings, and with D3 chose the arrangement, and but for magnetic metals and some other magnets set the film's thinning and inner displacements and each slab's far face, which DFT holds as they are. r²SCAN+rVV10 in our DFT code (PAW, 480 eV, dipole correction) relaxed up to 6 Å on each side of the interface, and the same atoms of each slab alone, for up to three pairs of endings. The values are those of the pair with the highest work of separation less the cost of its two cuts, which is the potential's less what the bare slabs gain in DFT. Band edges are those of the unstrained bulk crystals in HSE06, plus any spin–orbit shift from r²SCAN in VASP, lined up by the atoms' potentials in each slab's middle, and followed to the interface along any field there.", "check_against_measurements": {"summary": "The valence offsets were compared with published measurements on 103 pairs, whatever face was measured, and the conduction offsets on 40, many of them derived from measured gaps. They were 0.91 and 0.93 eV off (root mean square). Half of the valence offsets were within 0.38 eV, but 19 missed by over 1 eV, and the worst by 3.9 eV. Sorted afterwards, those with a face that is said to be made neutral by a partly filled plane, or with a warning of a field, did no better than predicting no change, and those with a gap of over 6 eV were about 1.2 eV off. The work and the dipole are unchecked. About a fifth of the library was added after this comparison: most of its magnets, ordered alloys and semimetals, every crystal of over 24 atoms, and those with Pr, Nd or a noble gas.", "properties": {"valence offset": {"bar": "missed, with a mean error in a change of 0.92 eV, against a bar of 0.35 and 1.76 for predicting no change", "least_change_taken_as_resolved": "0.95 eV"}, "conduction offset": {"bar": "missed, with a mean error in a change of 0.70 eV, against a bar of 0.35 and 1.42 for predicting no change", "least_change_taken_as_resolved": "0.95 eV"}}}, "known_limit": "Our DFT code often warns that a k-mesh, which is shifted off Γ, lacks the crystal's symmetry. For 107 bulk crystals with that warning, the HSE06 gaps were within 0.1 eV of VASP's. Its effect on the slabs is untested.", "warnings": ["Only those faces of SrN₂O₆ that have small cells were tried, so it may have one of lower energy.", "Nothing tests how far the two crystals would react in time, or whether this interface could be grown. Other faces, endings or oxygen contents can give very different values."], "caution": "Some of these results are doubtful; see the notes after them.", "substrate": {"formula": "SrN2O6", "space_group": "Pa-3", "lattice_lengths_A": [7.684, 7.684, 7.684], "face": "(100)", "cells_in_the_ending": 1, "outer_planes_before_relaxing": "O₄, N₂ at 0.5 Å, Sr₂O₂ at 1.7 Å, O₂ at 1.9 Å", "on_the_relaxed_bare_face": "each element's outermost atom lies at a depth of 0.0 Å for O, 0.6 Å for N and 1.9 Å for Sr", "hse06_gap_eV": 5.78, "r2scan_rvv10_gap_without_spin_orbit_coupling_eV": 4.31, "spin_orbit_coupling_included": true, "bare_ionisation_energy_eV": 9.63, "bare_electron_affinity_eV": 3.85}, "film": {"formula": "ZrGeO4", "space_group": "I4_1/a", "lattice_lengths_A": [4.869, 4.869, 10.553], "face": "(001)", "cells_in_the_ending": 1, "outer_planes_before_relaxing": "O₂, ZrGe at 0.9 Å, O₂ at 1.7 Å, O₂ at 2.6 Å", "on_the_relaxed_bare_face": "each element's outermost atom lies at a depth of 0.0 Å for O, 0.7 Å for Ge and 1.0 Å for Zr", "note": "The lattice lengths are the unstrained crystal's, and the bare levels the strained film's.", "hse06_gap_eV": 5.82, "r2scan_rvv10_gap_without_spin_orbit_coupling_eV": 4.63, "spin_orbit_coupling_included": true, "bare_ionisation_energy_eV": 8.8, "bare_electron_affinity_eV": 2.97}, "fit": "5 cells of ZrGeO₄(001) on 2 of SrN₂O₆(100), with [2-10] along [011], in 118.1 Å² and 390 atoms; the film is strained by −0.2% and −0.2% in the plane and +0.2% along its normal", "values": {"valence_offset_eV": 0.39, "conduction_offset_eV": 0.43, "work_of_separation_J_per_m2": 0.49, "shortest_distance_across_A": 2.33, "interface_dipole_eV": -0.44, "alignment": "staggered (type II), with the lower conduction edge in SrN₂O₆ and the higher valence edge in ZrGeO₄"}, "standard_errors": {}, "definitions": {"valence_offset_eV": "The film's valence edge less the substrate's.", "conduction_offset_eV": "The film's conduction edge less the substrate's.", "work_of_separation_J_per_m2": "The energy to part the interface into two relaxed slabs, with the film still strained.", "shortest_distance_across_A": "The shortest distance between an atom of the substrate and one of the film.", "interface_dipole_eV": "How far joining raises the film's levels against the substrate's, from where a common vacuum level puts them."}, "search": ["the learned potential PET-MAD, with D3's dispersion, relaxed 32 placings, and has a work of separation of 0.43 J/m² for this one", "SrN₂O₆ ends, before relaxing and in one cell of its face, in O₄, N₂ at 0.5 Å, Sr₂O₂ at 1.7 Å, O₂ at 1.9 Å", "ZrGeO₄ ends, before relaxing and in one cell of its face, in O₂, ZrGe at 0.9 Å, O₂ at 1.7 Å, O₂ at 2.6 Å"], "other_endings": [], "bonding": "shortest distance across 2.33 Å (Zr–O, the film's atom first); contacts within 1.17 times their covalent radii and 0.7 Å of both atoms' shortest: Zr–O 4.2 per nm² at 2.33–2.52 Å, O–Sr 3.4 per nm² at 2.64–3.02 Å, Zr–N 0.8 per nm² at 2.76 Å", "structure": {"cell_A": [[7.684, 7.684, 0.0], [-7.684, 7.684, 0.0], [0.0, 0.0, 51.2]], "symbols": "O O O O N N O O Sr Sr O O N N O O O O O O O O N N O O Sr Sr O O N N O O O O O O O O N N O O Sr Sr O O N N O O O O O O O O N N O O Sr Sr O O N N O O O O O O O O N N O O Sr Sr O O N N O O O O O O O O N N O O Sr Sr O O N N O O O O O O O O N N O O Sr Sr O O N N O O O O O O O O N N O O Sr Sr O O N N O O O O O O O O N N O O Sr Sr O O N N O O O O O O O O N N O O Sr Sr O O N N O O O O O O Zr Ge O O O O Zr Ge O O O O Zr Ge O O O O Zr Ge O O O O Zr Ge O O O O Zr Ge O O O O Zr Ge O O O O Zr Ge O O O O Zr Ge O O O O Zr Ge O O O O Zr Ge O O O O Zr Ge O O O O Zr Ge O O O O Zr Ge O O O O Zr Ge O O O O Zr Ge O O O O Zr Ge O O O O Zr Ge O O O O Zr Ge O O O O Zr Ge O O O O Zr Ge O O O O Zr Ge O O O O Zr Ge O O O O Zr Ge O O O O Zr Ge O O O O Zr Ge O O O O Zr Ge O O O O Zr Ge O O O O Zr Ge O O O O Zr Ge O O O O Zr Ge O O O O Zr Ge O O O O Zr Ge O O O O Zr Ge O O O O Zr Ge O O", "substrate_atoms": 180, "positions_from_the_learned_potential_A": [[-2.05, 10.96, 6.72], [5.9, 7.11, 6.71], [-0.3, 9.7, 6.95], [4.14, 5.86, 6.96], [5.25, 6.26, 7.33], [-1.4, 10.1, 7.33], [5.74, 5.78, 8.41], [-1.9, 9.62, 8.41], [7.62, 7.69, 8.65], [-3.77, 11.53, 8.65], [-5.44, 9.24, 8.63], [1.59, 5.4, 8.63], [-5.0, 8.83, 9.73], [1.15, 4.99, 9.73], [0.22, 5.59, 10.3], [-4.06, 9.43, 10.29], [1.66, 3.98, 10.28], [-5.51, 7.83, 10.27], [-1.69, 7.85, 10.76], [-2.16, 11.69, 10.77], [4.03, 5.57, 10.81], [-0.19, 9.41, 10.81], [-2.64, 12.71, 11.3], [-1.21, 8.87, 11.3], [-2.1, 13.2, 12.31], [-1.74, 9.36, 12.31], [0.0, 3.84, 12.48], [-3.84, 7.68, 12.48], [2.1, 2.17, 12.65], [1.74, 6.01, 12.65], [2.65, 2.65, 13.68], [1.2, 6.49, 13.68], [-4.01, 9.78, 14.16], [0.17, 5.94, 14.16], [1.68, 7.52, 14.23], [2.17, 3.67, 14.23], [-1.68, 11.36, 14.58], [5.52, 7.52, 14.58], [-0.17, 9.78, 14.65], [4.01, 5.94, 14.65], [5.04, 6.49, 15.13], [-1.2, 10.33, 15.13], [5.59, 6.01, 16.16], [-1.74, 9.85, 16.16], [0.0, 0.0, 16.32], [3.84, 3.84, 16.32], [-5.59, 9.36, 16.49], [1.74, 5.52, 16.49], [-5.04, 8.88, 17.52], [1.2, 5.04, 17.52], [0.17, 5.59, 18.0], [-4.01, 9.43, 18.0], [1.68, 4.01, 18.07], [-5.52, 7.85, 18.07], [-1.68, 7.85, 18.42], [-2.17, 11.69, 18.42], [4.01, 5.59, 18.49], [-0.17, 9.43, 18.49], [5.04, 5.04, 18.97], [-1.2, 8.88, 18.97], [-2.1, 13.2, 20.0], [-1.74, 9.36, 20.0], [0.0, 3.84, 20.17], [-3.84, 7.68, 20.17], [2.04, 2.13, 20.37], [1.62, 6.17, 20.44], [2.68, 2.68, 21.3], [0.94, 6.61, 21.4], [-3.94, 9.86, 21.7], [-0.09, 5.99, 21.76], [1.27, 7.65, 21.98], [2.24, 3.74, 21.82], [-1.84, 11.64, 22.56], [5.63, 7.53, 22.27], [-0.55, 9.91, 22.51], [3.87, 6.31, 22.49], [4.96, 6.74, 22.93], [-1.44, 10.57, 23.07], [5.35, 6.33, 24.06], [-1.95, 10.16, 24.14], [0.12, 14.83, 24.26], [3.66, 4.34, 24.19], [-4.9, 9.24, 24.19], [1.36, 5.78, 24.06], [-5.3, 9.44, 25.32], [0.59, 4.83, 24.33], [-0.6, 5.09, 24.65], [-4.85, 10.44, 25.97], [1.01, 3.68, 24.28], [-6.17, 8.67, 25.82], [-2.05, 3.28, 6.72], [-1.78, 7.11, 6.71], [-0.3, 2.01, 6.95], [-3.55, 5.86, 6.96], [-2.44, 6.26, 7.33], [-1.4, 2.42, 7.33], [-1.94, 5.78, 8.41], [-1.9, 1.94, 8.41], [-0.07, 7.69, 8.65], [-3.77, 3.85, 8.65], [2.25, 9.24, 8.63], [1.59, 13.08, 8.63], [2.69, 8.83, 9.73], [1.15, 12.67, 9.73], [0.22, 13.27, 10.3], [3.62, 9.43, 10.29], [1.66, 11.67, 10.28], [2.17, 7.83, 10.27], [5.99, 7.85, 10.76], [-2.16, 4.0, 10.77], [-3.65, 5.57, 10.81], [-0.19, 1.72, 10.81], [-2.64, 5.03, 11.3], [6.48, 8.87, 11.3], [-2.1, 5.52, 12.31], [5.94, 9.36, 12.31], [-0.0, 11.53, 12.48], [3.84, 7.68, 12.48], [2.1, 9.85, 12.65], [-5.94, 6.01, 12.65], [2.65, 10.33, 13.68], [-6.49, 6.49, 13.68], [3.67, 9.78, 14.16], [0.17, 13.62, 14.16], [-6.01, 7.52, 14.23], [2.17, 11.36, 14.23], [-1.68, 3.67, 14.58], [-2.17, 7.52, 14.58], [-0.17, 2.1, 14.65], [-3.67, 5.94, 14.65], [-2.65, 6.49, 15.13], [-1.2, 2.65, 15.13], [-2.1, 6.01, 16.16], [-1.74, 2.17, 16.16], [0.0, 7.68, 16.32], [-3.84, 3.84, 16.32], [2.1, 9.36, 16.49], [1.74, 13.2, 16.49], [2.65, 8.88, 17.52], [1.2, 12.72, 17.52], [0.17, 13.27, 18.0], [3.67, 9.43, 18.0], [1.68, 11.69, 18.07], [2.17, 7.85, 18.07], [6.01, 7.85, 18.42], [-2.17, 4.01, 18.42], [-3.67, 5.59, 18.49], [-0.17, 1.74, 18.49], [-2.65, 5.04, 18.97], [-1.2, 1.2, 18.97], [-2.1, 5.52, 20.0], [5.94, 9.36, 20.0], [-0.0, 11.53, 20.17], [3.84, 7.68, 20.17], [2.11, 9.77, 20.35], [-5.94, 6.01, 20.34], [2.63, 10.34, 21.35], [-6.37, 6.39, 21.45], [3.71, 9.9, 21.81], [0.25, 13.58, 21.9], [-5.74, 7.25, 22.09], [2.06, 11.31, 21.86], [-1.2, 3.2, 22.45], [-2.58, 7.53, 22.5], [0.18, 1.54, 22.53], [-3.43, 5.55, 22.38], [-2.96, 6.47, 23.05], [-0.74, 2.19, 23.03], [-2.84, 6.36, 24.3], [-1.24, 1.83, 24.13], [-0.45, 7.76, 24.19], [-3.1, 3.64, 24.2], [1.55, 9.34, 24.21], [2.02, 12.91, 24.02], [2.47, 8.67, 24.72], [1.65, 12.28, 25.0], [0.48, 12.38, 25.45], [3.64, 8.84, 24.4], [2.46, 11.54, 25.64], [2.13, 7.75, 25.55], [4.34, 6.45, 44.49], [0.05, 12.74, 44.49], [-1.65, 13.44, 43.52], [1.43, 11.91, 43.75], [-2.28, 11.6, 42.81], [6.68, 7.6, 42.81], [-0.32, 13.0, 41.78], [4.72, 6.2, 41.78], [5.27, 8.06, 40.96], [3.73, 4.99, 40.96], [7.14, 7.5, 40.1], [-2.75, 11.7, 40.1], [-0.46, 12.46, 39.18], [4.85, 6.73, 39.18], [1.43, 11.91, 38.31], [-1.64, 13.44, 38.31], [-0.67, 14.64, 37.44], [-2.62, 12.25, 37.44], [4.3, 6.87, 36.54], [0.1, 12.33, 36.53], [0.66, 14.21, 35.67], [-0.88, 11.14, 35.67], [-2.07, 12.11, 34.79], [6.46, 7.09, 34.8], [4.15, 6.32, 33.89], [0.24, 12.88, 33.89], [-1.64, 13.45, 33.02], [1.43, 11.91, 33.02], [-2.21, 11.56, 32.15], [6.6, 7.64, 32.15], [-0.33, 13.0, 31.22], [4.72, 6.19, 31.2], [5.27, 8.06, 30.36], [3.73, 4.99, 30.35], [7.14, 7.48, 29.5], [-2.74, 11.71, 29.51], [-0.44, 12.53, 28.44], [4.8, 6.69, 28.42], [1.41, 11.86, 27.74], [-1.66, 13.44, 27.52], [6.88, 7.13, 26.73], [-2.54, 12.08, 26.73], [2.81, 11.06, 44.49], [-1.49, 1.99, 44.49], [4.5, 10.37, 43.52], [-0.11, 1.15, 43.75], [3.86, 8.53, 42.81], [-2.54, 4.53, 42.81], [-1.86, 2.24, 41.78], [3.18, 10.81, 41.78], [-3.95, 4.99, 40.96], [2.2, 9.6, 40.96], [-2.08, 4.43, 40.1], [3.4, 8.63, 40.1], [5.69, 9.39, 39.18], [3.31, 11.34, 39.18], [-0.11, 1.15, 38.31], [4.5, 10.37, 38.31], [-2.21, 3.88, 37.44], [3.53, 9.18, 37.44], [2.76, 11.48, 36.54], [-1.44, 1.57, 36.53], [-0.88, 3.46, 35.67], [5.27, 8.07, 35.67], [4.08, 9.04, 34.79], [-2.76, 4.01, 34.8], [2.62, 10.93, 33.89], [-1.3, 2.12, 33.89], [4.5, 10.37, 33.02], [-0.11, 1.15, 33.02], [3.94, 8.49, 32.15], [-2.62, 4.57, 32.15], [-1.86, 2.24, 31.25], [3.16, 10.8, 31.24], [-3.97, 4.99, 30.39], [2.2, 9.61, 30.37], [-2.07, 4.39, 29.52], [3.42, 8.63, 29.53], [5.79, 9.47, 28.57], [3.27, 11.33, 28.59], [-0.03, 1.18, 27.82], [4.55, 10.43, 27.74], [-2.42, 4.08, 26.79], [3.74, 9.12, 26.95], [-0.27, 4.92, 44.49], [3.12, 3.52, 44.49], [1.43, 4.22, 43.52], [-3.18, 10.37, 43.75], [0.79, 2.38, 42.81], [2.07, 6.06, 42.81], [2.75, 3.78, 41.78], [0.11, 4.67, 41.78], [0.66, 6.53, 40.96], [-0.88, 3.45, 40.96], [2.53, 5.96, 40.1], [0.32, 2.48, 40.1], [2.62, 3.24, 39.18], [0.24, 5.2, 39.18], [-3.18, 10.37, 38.31], [1.43, 4.22, 38.31], [2.4, 5.42, 37.44], [0.46, 3.03, 37.44], [-0.31, 5.34, 36.54], [-4.51, 10.79, 36.53], [3.74, 4.99, 35.67], [-5.49, 9.6, 35.67], [1.0, 2.89, 34.79], [1.85, 5.55, 34.8], [-0.46, 4.78, 33.89], [3.31, 3.66, 33.89], [1.43, 4.22, 33.02], [-3.18, 10.37, 33.02], [0.87, 2.34, 32.15], [1.99, 6.1, 32.15], [2.78, 3.8, 31.25], [0.1, 4.65, 31.23], [0.68, 6.53, 30.38], [-0.87, 3.43, 30.4], [2.53, 5.98, 29.52], [0.35, 2.45, 29.6], [2.63, 3.29, 28.61], [0.2, 5.2, 28.58], [-3.24, 10.34, 27.8], [1.43, 4.24, 27.68], [2.33, 5.48, 26.82], [0.36, 3.01, 27.02], [-1.8, 9.53, 44.49], [1.59, 8.13, 44.49], [-0.11, 8.83, 43.52], [2.97, 7.29, 43.75], [-0.75, 6.99, 42.81], [0.53, 10.67, 42.81], [1.21, 8.39, 41.78], [-1.43, 9.28, 41.78], [-0.88, 11.14, 40.96], [-2.42, 8.06, 40.96], [0.99, 10.57, 40.1], [-1.21, 7.09, 40.1], [1.08, 7.85, 39.18], [-1.3, 9.81, 39.18], [2.97, 7.3, 38.31], [-0.11, 8.83, 38.31], [0.87, 10.03, 37.44], [-1.08, 7.64, 37.44], [-1.85, 9.95, 36.54], [1.64, 7.72, 36.53], [2.2, 9.6, 35.67], [0.66, 6.53, 35.67], [-0.53, 7.5, 34.79], [0.31, 10.16, 34.8], [-1.99, 9.39, 33.89], [1.77, 8.27, 33.89], [-0.11, 8.83, 33.02], [2.97, 7.3, 33.02], [-0.67, 6.95, 32.15], [0.46, 10.72, 32.15], [1.23, 8.4, 31.23], [-1.43, 9.28, 31.24], [-0.89, 11.14, 30.36], [-2.41, 8.07, 30.39], [0.96, 10.57, 29.53], [-1.2, 7.12, 29.52], [1.13, 7.89, 28.56], [-1.38, 9.73, 28.54], [2.95, 7.36, 27.7], [-0.13, 8.79, 27.67], [0.71, 10.08, 26.88], [-0.88, 7.43, 26.77], [-6.41, 7.99, 44.49], [-3.02, 6.6, 44.49], [-4.72, 7.29, 43.52], [-1.65, 5.76, 43.75], [-5.36, 5.45, 42.81], [-4.08, 9.14, 42.81], [-3.4, 6.85, 41.78], [-6.04, 7.74, 41.78], [-5.49, 9.6, 40.96], [0.66, 14.21, 40.96], [-3.62, 9.04, 40.1], [1.86, 13.24, 40.1], [-3.53, 6.32, 39.18], [-5.91, 8.27, 39.18], [-1.64, 5.76, 38.31], [-4.72, 7.3, 38.31], [-3.74, 8.49, 37.44], [-5.69, 6.1, 37.44], [-6.46, 8.41, 36.54], [-2.97, 6.18, 36.53], [-2.41, 8.07, 35.67], [-3.95, 4.99, 35.67], [-5.14, 5.96, 34.79], [-4.3, 8.62, 34.8], [-6.6, 7.85, 33.89], [-2.84, 6.73, 33.89], [-4.72, 7.3, 33.02], [-1.64, 5.76, 33.02], [-5.28, 5.42, 32.15], [-4.15, 9.18, 32.15], [-3.38, 6.86, 31.25], [-6.06, 7.72, 31.25], [-5.48, 9.6, 30.42], [0.66, 14.21, 30.37], [-3.62, 9.06, 29.58], [1.86, 13.22, 29.54], [-3.46, 6.3, 28.61], [-5.89, 8.27, 28.59], [-1.63, 5.75, 27.83], [-4.67, 7.28, 27.72], [-3.58, 8.45, 26.99], [-5.59, 6.05, 26.93]], "relaxed_positions_A": [[-2.05, 10.96, 6.72], [5.9, 7.11, 6.71], [-0.3, 9.7, 6.95], [4.14, 5.86, 6.96], [5.25, 6.26, 7.33], [-1.4, 10.1, 7.33], [5.74, 5.78, 8.41], [-1.9, 9.62, 8.41], [7.62, 7.69, 8.65], [-3.77, 11.53, 8.65], [-5.44, 9.24, 8.63], [1.59, 5.4, 8.63], [-5.0, 8.83, 9.73], [1.15, 4.99, 9.73], [0.22, 5.59, 10.3], [-4.06, 9.43, 10.29], [1.66, 3.98, 10.28], [-5.51, 7.83, 10.27], [-1.69, 7.85, 10.76], [-2.16, 11.69, 10.77], [4.03, 5.57, 10.81], [-0.19, 9.41, 10.81], [-2.64, 12.71, 11.3], [-1.21, 8.87, 11.3], [-2.1, 13.2, 12.31], [-1.74, 9.36, 12.31], [0.0, 3.84, 12.48], [-3.84, 7.68, 12.48], [2.1, 2.17, 12.65], [1.74, 6.01, 12.65], [2.65, 2.65, 13.68], [1.2, 6.49, 13.68], [-4.01, 9.78, 14.16], [0.17, 5.94, 14.16], [1.68, 7.52, 14.23], [2.17, 3.67, 14.23], [-1.68, 11.36, 14.58], [5.52, 7.52, 14.58], [-0.17, 9.78, 14.65], [4.01, 5.94, 14.65], [5.04, 6.49, 15.13], [-1.2, 10.33, 15.13], [5.59, 6.01, 16.16], [-1.74, 9.85, 16.16], [0.0, 0.0, 16.32], [3.84, 3.84, 16.32], [-5.59, 9.36, 16.49], [1.74, 5.52, 16.49], [-5.04, 8.88, 17.52], [1.2, 5.04, 17.52], [0.17, 5.59, 18.0], [-4.01, 9.43, 18.0], [1.68, 4.01, 18.07], [-5.52, 7.85, 18.07], [-1.68, 7.85, 18.42], [-2.17, 11.69, 18.42], [4.01, 5.59, 18.49], [-0.17, 9.43, 18.49], [5.04, 5.04, 18.97], [-1.2, 8.88, 18.97], [-2.1, 13.2, 20.0], [-1.74, 9.36, 20.0], [0.0, 3.84, 20.17], [-3.84, 7.68, 20.17], [2.05, 2.11, 20.36], [1.62, 6.15, 20.43], [2.68, 2.69, 21.28], [0.95, 6.61, 21.39], [-3.93, 9.89, 21.69], [-0.08, 6.01, 21.76], [1.3, 7.65, 21.98], [2.22, 3.75, 21.77], [-1.82, 11.61, 22.51], [5.65, 7.51, 22.3], [-0.51, 9.89, 22.5], [3.88, 6.29, 22.46], [4.96, 6.71, 22.93], [-1.42, 10.55, 23.04], [5.35, 6.28, 24.05], [-1.94, 10.14, 24.11], [0.11, 14.83, 24.21], [3.65, 4.26, 24.08], [-4.95, 9.23, 24.14], [1.4, 5.76, 24.02], [-5.32, 9.42, 25.29], [0.61, 4.83, 24.32], [-0.57, 5.12, 24.66], [-4.84, 10.4, 25.93], [1.01, 3.66, 24.28], [-6.16, 8.64, 25.82], [-2.05, 3.28, 6.72], [-1.78, 7.11, 6.71], [-0.3, 2.01, 6.95], [-3.55, 5.86, 6.96], [-2.44, 6.26, 7.33], [-1.4, 2.42, 7.33], [-1.94, 5.78, 8.41], [-1.9, 1.94, 8.41], [-0.07, 7.69, 8.65], [-3.77, 3.85, 8.65], [2.25, 9.24, 8.63], [1.59, 13.08, 8.63], [2.69, 8.83, 9.73], [1.15, 12.67, 9.73], [0.22, 13.27, 10.3], [3.62, 9.43, 10.29], [1.66, 11.67, 10.28], [2.17, 7.83, 10.27], [5.99, 7.85, 10.76], [-2.16, 4.0, 10.77], [-3.65, 5.57, 10.81], [-0.19, 1.72, 10.81], [-2.64, 5.03, 11.3], [6.48, 8.87, 11.3], [-2.1, 5.52, 12.31], [5.94, 9.36, 12.31], [0.0, 11.53, 12.48], [3.84, 7.68, 12.48], [2.1, 9.85, 12.65], [-5.94, 6.01, 12.65], [2.65, 10.33, 13.68], [-6.49, 6.49, 13.68], [3.67, 9.78, 14.16], [0.17, 13.62, 14.16], [-6.01, 7.52, 14.23], [2.17, 11.36, 14.23], [-1.68, 3.67, 14.58], [-2.17, 7.52, 14.58], [-0.17, 2.1, 14.65], [-3.67, 5.94, 14.65], [-2.65, 6.49, 15.13], [-1.2, 2.65, 15.13], [-2.1, 6.01, 16.16], [-1.74, 2.17, 16.16], [0.0, 7.68, 16.32], [-3.84, 3.84, 16.32], [2.1, 9.36, 16.49], [1.74, 13.2, 16.49], [2.65, 8.88, 17.52], [1.2, 12.72, 17.52], [0.17, 13.27, 18.0], [3.67, 9.43, 18.0], [1.68, 11.69, 18.07], [2.17, 7.85, 18.07], [6.01, 7.85, 18.42], [-2.17, 4.01, 18.42], [-3.67, 5.59, 18.49], [-0.17, 1.74, 18.49], [-2.65, 5.04, 18.97], [-1.2, 1.2, 18.97], [-2.1, 5.52, 20.0], [5.94, 9.36, 20.0], [0.0, 11.53, 20.17], [3.84, 7.68, 20.17], [2.1, 9.77, 20.34], [-5.92, 6.01, 20.33], [2.64, 10.34, 21.33], [-6.36, 6.38, 21.44], [3.72, 9.89, 21.79], [0.26, 13.57, 21.88], [-5.75, 7.25, 22.1], [2.1, 11.32, 21.85], [-1.2, 3.23, 22.46], [-2.57, 7.57, 22.51], [0.17, 1.56, 22.5], [-3.44, 5.59, 22.37], [-2.96, 6.51, 23.05], [-0.74, 2.2, 23.02], [-2.82, 6.37, 24.3], [-1.24, 1.84, 24.12], [-0.41, 7.76, 24.15], [-3.11, 3.67, 24.15], [1.64, 9.33, 24.16], [2.02, 12.88, 23.99], [2.53, 8.64, 24.67], [1.65, 12.27, 24.98], [0.48, 12.39, 25.42], [3.72, 8.8, 24.39], [2.46, 11.54, 25.62], [2.16, 7.73, 25.5], [4.34, 6.46, 44.46], [0.05, 12.75, 44.47], [-1.65, 13.44, 43.5], [1.43, 11.91, 43.73], [-2.28, 11.6, 42.79], [6.68, 7.6, 42.79], [-0.33, 13.0, 41.76], [4.72, 6.21, 41.76], [5.27, 8.07, 40.94], [3.73, 4.99, 40.94], [7.14, 7.5, 40.08], [-2.75, 11.7, 40.08], [-0.46, 12.47, 39.16], [4.84, 6.74, 39.16], [1.43, 11.91, 38.29], [-1.65, 13.45, 38.29], [-0.67, 14.64, 37.42], [-2.62, 12.25, 37.42], [4.3, 6.88, 36.51], [0.1, 12.33, 36.51], [0.66, 14.22, 35.64], [-0.88, 11.14, 35.64], [-2.07, 12.11, 34.77], [6.46, 7.09, 34.77], [4.15, 6.32, 33.87], [0.23, 12.88, 33.87], [-1.65, 13.45, 33.0], [1.43, 11.91, 33.0], [-2.21, 11.57, 32.13], [6.6, 7.64, 32.13], [-0.33, 13.01, 31.19], [4.71, 6.2, 31.18], [5.27, 8.07, 30.33], [3.73, 5.0, 30.32], [7.13, 7.49, 29.48], [-2.74, 11.71, 29.48], [-0.44, 12.54, 28.42], [4.79, 6.69, 28.39], [1.4, 11.87, 27.71], [-1.67, 13.45, 27.48], [6.88, 7.14, 26.69], [-2.53, 12.08, 26.7], [2.81, 11.07, 44.46], [-1.49, 1.99, 44.47], [4.5, 10.37, 43.5], [-0.11, 1.15, 43.73], [3.86, 8.53, 42.79], [-2.55, 4.53, 42.79], [-1.86, 2.24, 41.76], [3.18, 10.82, 41.76], [-3.95, 4.99, 40.94], [2.19, 9.6, 40.94], [-2.08, 4.43, 40.08], [3.4, 8.63, 40.08], [5.69, 9.39, 39.16], [3.31, 11.35, 39.16], [-0.11, 1.15, 38.29], [4.5, 10.37, 38.29], [-2.21, 3.88, 37.42], [3.53, 9.18, 37.42], [2.76, 11.49, 36.51], [-1.44, 1.58, 36.51], [-0.88, 3.46, 35.64], [5.27, 8.07, 35.64], [4.08, 9.04, 34.77], [-2.76, 4.02, 34.77], [2.62, 10.93, 33.87], [-1.3, 2.12, 33.87], [4.5, 10.37, 33.0], [-0.11, 1.15, 33.0], [3.94, 8.49, 32.13], [-2.62, 4.57, 32.13], [-1.86, 2.25, 31.22], [3.16, 10.8, 31.22], [-3.97, 4.99, 30.36], [2.19, 9.61, 30.34], [-2.08, 4.39, 29.49], [3.41, 8.63, 29.51], [5.79, 9.48, 28.54], [3.26, 11.32, 28.57], [-0.04, 1.18, 27.78], [4.54, 10.44, 27.71], [-2.42, 4.09, 26.76], [3.71, 9.13, 26.93], [-0.27, 4.92, 44.46], [3.12, 3.53, 44.47], [1.43, 4.22, 43.5], [-3.18, 10.37, 43.73], [0.79, 2.38, 42.79], [2.07, 6.07, 42.79], [2.75, 3.78, 41.76], [0.11, 4.67, 41.76], [0.66, 6.53, 40.94], [-0.88, 3.46, 40.94], [2.53, 5.97, 40.08], [0.32, 2.48, 40.08], [2.62, 3.24, 39.16], [0.23, 5.2, 39.16], [-3.18, 10.37, 38.29], [1.43, 4.23, 38.29], [2.4, 5.42, 37.42], [0.45, 3.03, 37.42], [-0.32, 5.34, 36.51], [-4.51, 10.8, 36.51], [3.73, 4.99, 35.64], [-5.49, 9.6, 35.64], [1.0, 2.89, 34.77], [1.85, 5.55, 34.77], [-0.46, 4.78, 33.87], [3.31, 3.66, 33.87], [1.43, 4.23, 33.0], [-3.18, 10.37, 33.0], [0.87, 2.34, 32.13], [1.99, 6.11, 32.13], [2.78, 3.81, 31.23], [0.09, 4.66, 31.21], [0.68, 6.53, 30.35], [-0.87, 3.44, 30.37], [2.53, 5.98, 29.49], [0.35, 2.46, 29.57], [2.63, 3.31, 28.59], [0.2, 5.2, 28.55], [-3.24, 10.35, 27.77], [1.42, 4.24, 27.65], [2.3, 5.49, 26.79], [0.36, 3.01, 26.99], [-1.8, 9.53, 44.46], [1.58, 8.14, 44.47], [-0.11, 8.83, 43.5], [2.96, 7.3, 43.73], [-0.75, 6.99, 42.79], [0.53, 10.68, 42.79], [1.21, 8.39, 41.76], [-1.43, 9.28, 41.76], [-0.88, 11.14, 40.94], [-2.42, 8.07, 40.94], [0.99, 10.58, 40.08], [-1.21, 7.09, 40.08], [1.08, 7.86, 39.16], [-1.3, 9.81, 39.16], [2.96, 7.3, 38.29], [-0.11, 8.84, 38.29], [0.87, 10.03, 37.42], [-1.08, 7.64, 37.42], [-1.85, 9.95, 36.51], [1.63, 7.72, 36.51], [2.2, 9.6, 35.64], [0.66, 6.53, 35.64], [-0.54, 7.5, 34.77], [0.31, 10.16, 34.77], [-1.99, 9.39, 33.87], [1.77, 8.27, 33.87], [-0.11, 8.84, 33.0], [2.96, 7.3, 33.0], [-0.67, 6.95, 32.13], [0.45, 10.72, 32.13], [1.23, 8.41, 31.21], [-1.43, 9.28, 31.22], [-0.89, 11.14, 30.33], [-2.41, 8.07, 30.36], [0.96, 10.58, 29.5], [-1.2, 7.12, 29.49], [1.12, 7.89, 28.54], [-1.38, 9.73, 28.52], [2.94, 7.36, 27.66], [-0.14, 8.79, 27.65], [0.69, 10.08, 26.85], [-0.89, 7.44, 26.75], [-6.41, 7.99, 44.46], [-3.03, 6.6, 44.47], [-4.72, 7.3, 43.5], [-1.65, 5.76, 43.73], [-5.36, 5.46, 42.79], [-4.08, 9.14, 42.79], [-3.4, 6.85, 41.76], [-6.04, 7.74, 41.76], [-5.49, 9.6, 40.94], [0.66, 14.21, 40.94], [-3.62, 9.04, 40.08], [1.86, 13.24, 40.08], [-3.53, 6.32, 39.16], [-5.91, 8.27, 39.16], [-1.65, 5.76, 38.29], [-4.72, 7.3, 38.29], [-3.74, 8.49, 37.42], [-5.69, 6.11, 37.42], [-6.46, 8.41, 36.51], [-2.98, 6.19, 36.51], [-2.41, 8.07, 35.64], [-3.95, 4.99, 35.64], [-5.15, 5.96, 34.77], [-4.3, 8.63, 34.77], [-6.6, 7.86, 33.87], [-2.84, 6.74, 33.87], [-4.72, 7.3, 33.0], [-1.65, 5.76, 33.0], [-5.28, 5.42, 32.13], [-4.16, 9.18, 32.13], [-3.37, 6.87, 31.22], [-6.07, 7.72, 31.23], [-5.48, 9.61, 30.38], [0.65, 14.21, 30.35], [-3.63, 9.06, 29.56], [1.85, 13.23, 29.52], [-3.47, 6.32, 28.6], [-5.9, 8.27, 28.58], [-1.64, 5.76, 27.79], [-4.67, 7.29, 27.7], [-3.61, 8.48, 26.97], [-5.59, 6.06, 26.9]], "largest_force_eV_per_A": 0.246}, "notes_on_the_results": {"warnings": ["The joined cell has rearranged, moving an atom of O in SrN₂O₆ by 1.7 Å, and another search could end elsewhere."]}, "run_times": ["structure search with the learned potential PET-MAD and D3 (390 atoms): 1,362 s on 16 vCPUs (Intel Xeon).", "r²SCAN+rVV10 potentials and edges of a bulk crystal in our DFT code, 2 runs (12 to 36 atoms): 6 s each on 16 vCPUs (AMD EPYC).", "HSE06 band edges of a bulk crystal in our DFT code (36 atoms): 16 s on 60 vCPUs (AMD EPYC).", "HSE06 band edges of a bulk crystal in our DFT code (12 atoms): 14 s on 16 vCPUs (AMD EPYC).", "r²SCAN+rVV10 relaxation of a slab in our DFT code, 4 runs (180 to 390 atoms): 333 to 4,064 s each on 16 vCPUs (AMD EPYC, Intel Xeon).", "r²SCAN+rVV10 single point of a slab in our DFT code, 3 runs (180 to 390 atoms): 84 to 453 s each on 16 vCPUs (Intel Xeon)."]}